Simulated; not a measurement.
{"material": "amorphous Sr₄₉Si₃₇Sc₁₄ oxide", "family": "silicate, aluminate and oxynitride glasses", "design": {"Al": 0, "Mg": 0, "Sr": 49, "La": 0, "Y": 0, "Sc": 14, "Ta": 0, "Ti": 0, "nitrogen": 0}, "nominal_atomic_percent": {"Sr": 20.08, "Si": 15.16, "Sc": 5.74, "O": 59.02}, "method": "One small cell of this glass, which a learned potential quenched from the melt. r²SCAN in the DFT code relaxed the atoms without spin, in a cell whose volume the potential had set, and HSE06 was run on the result. A gap lies between a cell's highest filled and lowest empty levels at Γ, so tail and defect states count. The formation energy is from the elements' crystals and O₂ and N₂ molecules, with no correction. The quench is many orders of magnitude faster than any real melt's, and the glass has no hydrogen or pores, so a deposited film may be denser or lighter. This composition may crystallise or unmix when it is really melted.", "check_against_measurements": "None of these values has been checked against measurements.", "atoms_in_the_cell": {"O": 46, "Sc": 4, "Si": 12, "Sr": 16}, "shows_crystalline_order": false, "formation_energy_ev_per_atom": -3.237, "r2scan_gap_ev": 4.274, "hse06_gap_ev": 5.299, "relaxation": {"converged": true, "steps": 7, "energy_change_ev": -0.144, "largest_force_left_ev_per_angstrom": 0.039}, "structure_from_the_learned_potential": {"cubic_cell_side_angstrom": 10.589, "positions_angstrom": {"O": [[9.232, 2.038, 7.624], [7.709, 7.045, 9.824], [5.245, 7.569, 4.775], [10.078, 0.845, 4.529], [7.576, 9.695, 9.512], [6.058, 2.619, 0.075], [7.787, 6.872, 4.127], [3.399, 10.113, 0.453], [0.148, 3.415, 4.126], [9.051, 3.067, 10.032], [6.738, 2.29, 2.958], [7.73, 0.564, 1.012], [7.21, 9.391, 4.861], [4.245, 3.119, 5.547], [10.053, 5.601, 6.091], [1.966, 8.145, 2.971], [2.407, 5.381, 9.864], [0.9, 2.249, 9.109], [6.805, 4.997, 8.041], [2.24, 5.983, 4.652], [3.209, 9.379, 8.539], [1.603, 1.389, 3.048], [9.888, 2.087, 2.007], [4.61, 7.785, 10.344], [9.502, 9.09, 0.8], [9.009, 8.238, 7.79], [9.775, 0.462, 9.792], [5.239, 5.155, 0.273], [5.445, 4.693, 3.323], [2.061, 4.549, 7.372], [6.326, 8.409, 2.477], [6.331, 7.966, 7.912], [4.137, 6.019, 7.899], [3.551, 2.998, 0.969], [10.582, 5.991, 0.114], [4.36, 0.517, 4.612], [5.438, 1.153, 6.957], [4.103, 3.6, 9.062], [2.749, 1.132, 6.597], [1.926, 8.028, 10.427], [0.841, 6.866, 8.407], [1.075, 8.381, 6.091], [10.478, 6.463, 3.357], [7.556, 3.916, 4.876], [2.176, 5.559, 2.15], [8.044, 4.432, 2.369]], "Sc": [[5.771, 6.344, 9.2], [1.306, 6.37, 6.415], [9.341, 5.011, 4.337], [8.02, 2.562, 1.238]], "Si": [[6.831, 3.884, 3.381], [1.545, 6.577, 3.267], [1.265, 6.574, 9.933], [6.619, 8.07, 4.049], [4.763, 3.623, 0.104], [7.696, 8.269, 8.715], [8.619, 10.21, 0.081], [3.422, 8.804, 10.045], [0.084, 1.907, 3.425], [3.172, 4.879, 8.472], [4.213, 1.549, 5.901], [9.884, 1.978, 9.12]], "Sr": [[0.619, 9.258, 8.257], [7.671, 1.217, 5.106], [3.213, 1.259, 9.089], [9.166, 5.504, 8.47], [1.118, 9.882, 1.473], [6.804, 2.686, 8.346], [5.565, 5.367, 5.86], [9.356, 8.226, 5.379], [5.451, 0.202, 1.995], [3.168, 3.602, 3.435], [4.944, 9.23, 6.574], [0.998, 3.779, 0.787], [0.803, 2.723, 6.477], [8.606, 6.93, 1.543], [2.063, 10.085, 4.694], [4.474, 6.73, 2.049]]}}, "structure_relaxed_by_dft": {"cubic_cell_side_angstrom": 10.589, "positions_angstrom": {"O": [[9.306, 1.876, 7.64], [7.725, 7.084, 9.799], [5.23, 7.562, 4.754], [10.079, 0.748, 4.454], [7.612, 9.726, 9.507], [6.019, 2.609, 0.032], [7.782, 6.852, 4.181], [3.392, 10.13, 0.488], [0.017, 3.372, 4.214], [9.028, 2.991, 9.998], [6.724, 2.268, 2.953], [7.716, 0.57, 1.027], [7.187, 9.393, 4.815], [4.306, 3.107, 5.542], [10.06, 5.642, 6.102], [1.842, 8.171, 3.002], [2.428, 5.417, 9.858], [0.926, 2.23, 9.141], [6.824, 4.989, 8.062], [2.175, 5.997, 4.645], [3.203, 9.414, 8.574], [1.6, 1.488, 3.078], [9.881, 2.106, 2.009], [4.593, 7.799, 10.35], [9.437, 9.068, 0.9], [9.011, 8.284, 7.754], [9.849, 0.419, 9.896], [5.296, 5.168, 0.253], [5.445, 4.689, 3.328], [2.077, 4.565, 7.365], [6.347, 8.341, 2.465], [6.346, 7.991, 7.898], [4.155, 6.054, 7.884], [3.552, 3.086, 0.98], [10.588, 5.98, 0.091], [4.393, 0.513, 4.602], [5.405, 1.123, 6.993], [4.105, 3.633, 9.052], [2.747, 1.14, 6.554], [1.903, 8.05, 10.446], [0.861, 6.889, 8.397], [1.101, 8.4, 6.079], [10.426, 6.426, 3.332], [7.542, 3.896, 4.862], [2.155, 5.585, 2.152], [8.005, 4.409, 2.343]], "Sc": [[5.807, 6.342, 9.176], [1.329, 6.396, 6.408], [9.303, 5.032, 4.376], [8.019, 2.555, 1.228]], "Si": [[6.819, 3.863, 3.372], [1.486, 6.581, 3.26], [1.273, 6.593, 9.926], [6.615, 8.042, 4.048], [4.767, 3.655, 0.088], [7.706, 8.309, 8.696], [8.617, 10.194, 0.121], [3.412, 8.825, 10.075], [0.055, 1.908, 3.436], [3.188, 4.912, 8.467], [4.236, 1.541, 5.889], [9.922, 1.908, 9.146]], "Sr": [[0.642, 9.26, 8.22], [7.656, 1.173, 5.064], [3.307, 1.259, 9.062], [9.175, 5.585, 8.469], [1.053, 9.908, 1.459], [6.857, 2.662, 8.344], [5.588, 5.353, 5.862], [9.378, 8.287, 5.314], [5.484, 0.145, 2.063], [3.199, 3.615, 3.447], [4.888, 9.175, 6.579], [1.054, 3.793, 0.775], [0.834, 2.735, 6.508], [8.559, 6.887, 1.555], [2.067, 10.107, 4.653], [4.471, 6.699, 2.028]]}}, "run_times": ["a learned potential's quench at 7 K/ps in LAMMPS, 4 melts to a run, 4 runs (398 to 400 atoms): 3,008 to 3,203 s each on 4 vCPUs (AMD EPYC).", "a learned potential's quench of 6 small cells in LAMMPS (78 atoms): 189 s on 4 vCPUs (AMD EPYC).", "r²SCAN relaxation, 6 runs (78 to 83 atoms): 45 to 90 s each on 16 vCPUs (Intel Xeon).", "r²SCAN single point, 6 runs (78 to 83 atoms): 7 to 15 s each on 16 vCPUs (Intel Xeon).", "HSE06 single point, 6 runs (78 to 83 atoms): 20 to 43 s each on 16 vCPUs (AMD EPYC, Intel Xeon)."]}